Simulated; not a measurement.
{"series": "Adsorption of the hydrides of Si, P, S and Cl on 4H-SiC(0001), with one OH on each top Si atom, beyond DFT", "what_changes": "the element", "about": "These values are gathered from the members' own records, and the series may have further members that aren't given here. A pair of members is compared in the methods that have both. The methods disagree on it if two put it in opposite orders, each by more than any stated margin, and it's otherwise too close to tell if one is within that margin. Signs are counted likewise. A percentage is null where the mean size is within the margin. Agreement between methods doesn't show that they're right.", "quantities": [{"quantity": "adsorption energy, in eV", "methods_and_checks": ["Plane-wave PAW DFT, with one adsorbate in a periodic slab's cell. A learned potential proposed the poses, r²SCAN+rVV10 relaxed the best, and the other functionals took its lowest structure, which they relaxed again on metals and left as it was elsewhere, so another form may be lower in them. Each value is for the lowest structure found in which the adsorbate stays whole, counted from the clean slab and the free adsorbate, and is negative for binding. A member that reacted in every start, or in effect in its lowest structure, is missing. Reactions weren't searched for and no barrier was calculated, so a member with no remark on a lower product may be only metastable too. Members can also differ in their cell, as each one's coverage shows, and unlike surfaces in their slab's thickness and in how fully they're ended. The methods beyond DFT are single points on r²SCAN+rVV10's structures. The RPA takes the whole slab and PBEsol's orbitals, and rSE adds renormalised single excitations. A CCSD(T)-corrected value is RPA+rSE's on the slab, or failing that r²SCAN+rVV10's, plus CCSD(T)'s difference from it on a capped cluster."], "members": [{"member": "SiH4", "note": "1.0 per nm²; no bond to the surface; in r²SCAN+rVV10 its class is unchecked against measurements; in CCSD(T) its class is unchecked against measurements", "CCSD(T)-corrected": -0.18, "RPA+rSE": -0.18, "RPA": -0.13, "r²SCAN+rVV10": -0.2, "rev-vdW-DF2": -0.18, "RPBE-D3": -0.2, "HSE06-D3": -0.24, "ωB97M-V": -0.23}, {"member": "H2S", "note": "1.0 per nm²; hydrogen-bonded; in r²SCAN+rVV10 its class is unchecked against measurements; in CCSD(T) its class is unchecked against measurements", "CCSD(T)-corrected": -0.2, "RPA+rSE": -0.2, "RPA": -0.14, "r²SCAN+rVV10": -0.23, "rev-vdW-DF2": -0.2, "RPBE-D3": -0.21, "HSE06-D3": -0.25, "ωB97M-V": -0.22}, {"member": "HCl", "note": "1.0 per nm²; hydrogen-bonded; in r²SCAN+rVV10 its class is unchecked against measurements; in CCSD(T) its class is unchecked against measurements", "CCSD(T)-corrected": -0.26, "RPA+rSE": -0.26, "RPA": -0.19, "r²SCAN+rVV10": -0.34, "rev-vdW-DF2": -0.29, "RPBE-D3": -0.29, "HSE06-D3": -0.33, "ωB97M-V": -0.29}], "agreement": {"margin": 0.05, "all methods": {"on_each_member's_sign": {"agree": 3, "disagree": 0}, "on_each_pair's_order": {"agree": 1, "disagree": 0, "too_close_to_tell": 2}}, "RPA+rSE against CCSD(T)-corrected": {"on_each_member's_sign": {"agree": 3, "disagree": 0}, "on_each_pair's_order": {"agree": 2, "disagree": 0, "too_close_to_tell": 1}, "mean_difference": 0.0, "mean_absolute_difference_as_percent_of_the_mean_size": 0.0, "mean_absolute_difference_in_changes_between_members_as_percent_of_their_mean_size": 0.0}, "RPA against CCSD(T)-corrected": {"on_each_member's_sign": {"agree": 3, "disagree": 0}, "on_each_pair's_order": {"agree": 1, "disagree": 0, "too_close_to_tell": 2}, "mean_difference": 0.06, "mean_absolute_difference_as_percent_of_the_mean_size": 28.1, "mean_absolute_difference_in_changes_between_members_as_percent_of_their_mean_size": 25.0}, "r²SCAN+rVV10 against CCSD(T)-corrected": {"on_each_member's_sign": {"agree": 3, "disagree": 0}, "on_each_pair's_order": {"agree": 2, "disagree": 0, "too_close_to_tell": 1}, "mean_difference": -0.0433, "mean_absolute_difference_as_percent_of_the_mean_size": 20.3, "mean_absolute_difference_in_changes_between_members_as_percent_of_their_mean_size": 75.0}, "rev-vdW-DF2 against CCSD(T)-corrected": {"on_each_member's_sign": {"agree": 3, "disagree": 0}, "on_each_pair's_order": {"agree": 2, "disagree": 0, "too_close_to_tell": 1}, "mean_difference": -0.01, "mean_absolute_difference_as_percent_of_the_mean_size": 4.7, "mean_absolute_difference_in_changes_between_members_as_percent_of_their_mean_size": 37.5}, "RPBE-D3 against CCSD(T)-corrected": {"on_each_member's_sign": {"agree": 3, "disagree": 0}, "on_each_pair's_order": {"agree": 2, "disagree": 0, "too_close_to_tell": 1}, "mean_difference": -0.02, "mean_absolute_difference_as_percent_of_the_mean_size": 9.4, "mean_absolute_difference_in_changes_between_members_as_percent_of_their_mean_size": 25.0}, "HSE06-D3 against CCSD(T)-corrected": {"on_each_member's_sign": {"agree": 3, "disagree": 0}, "on_each_pair's_order": {"agree": 2, "disagree": 0, "too_close_to_tell": 1}, "mean_difference": -0.06, "mean_absolute_difference_as_percent_of_the_mean_size": 28.1, "mean_absolute_difference_in_changes_between_members_as_percent_of_their_mean_size": 25.0}, "ωB97M-V against CCSD(T)-corrected": {"on_each_member's_sign": {"agree": 3, "disagree": 0}, "on_each_pair's_order": {"agree": 2, "disagree": 0, "too_close_to_tell": 1}, "mean_difference": -0.0333, "mean_absolute_difference_as_percent_of_the_mean_size": 15.6, "mean_absolute_difference_in_changes_between_members_as_percent_of_their_mean_size": 37.5}}}]}